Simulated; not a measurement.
{"property": "binding of a point defect to a dislocation", "host": "W", "host_structure": "bcc", "dislocation": "⟨100⟩ edge dislocation", "burgers_vector": "⟨100⟩, 3.15 Å long", "line": "⟨011⟩", "glide_plane": "{011}", "defect": "Sb in place of W", "series": ["Substitutes for W, and its vacancy, at the ⟨100⟩ edge dislocation in W, by defect", "Sb in place of W at the dislocations of W, by dislocation", "Substitutional Sb at the ⟨100⟩ edge dislocation in bcc elements, by host"], "definition": "The defect's energy in the perfect crystal less that at its best place found at the core, each over the same cell without it, so that a positive value means attraction. The defect is defined by the atoms added and removed, and may take any shape.", "cell": "A periodic cell of 588 atoms, 8.9 Å long along the line, has two straight dislocations of opposite sign. Each lies 20 Å from the nearest other, and the cell was strained to cancel its mean normal stresses across the line, which leaves shear stresses of up to 0.7 GPa. One dislocation takes the defect.", "method": "Plane-wave PAW DFT in our DFT code, at 0 K, with no vibrations or spin–orbit coupling. Every run has a cutoff of 330 eV (the middle of its fade, and below the program's default for many elements), with our DFT code's larger frozen core for W, and Gaussian smearing of 0.25 eV. PBEsol relaxed the structures, at its own lattice. The values in r²SCAN and RPBE are single points on those, scaled to each one's own volume. Each supercell's energy follows our DFT code's search for lower electronic states, magnetic ones included. The reference is a perfect supercell of 252 atoms with the same length along the line. Forces are under 0.02 eV/Å, with the atoms over 11 Å across the line from the defect held, on a 1×1×2 k-mesh that is shifted by a quarter step. Half-shifted meshes of 2×2×7 and 3×3×7 in the two cells, run from the same moments with no new search, change PBEsol's binding by -0.06 eV, which is added to each method's value. They also decide between places within 0.08 eV.", "search": "At the core the learned potential PET-MAD made 47 relaxations, from unlike sites and from random leaps. DFT relaxed 5 structures: the lowest of those and some sites picked for their strain or bonding. The perfect crystal was searched likewise, with 1 in DFT.", "known_errors": "This kind of calculation narrowly missed its check against measurements. r²SCAN gave 9 of 13 bindings within a factor of 1.5 (median error 18%), while H in Al, N in Fe, O in Ta and Ag in Al were 36 to 70% too weak. Differences between like cases had 13 of 16 signs right, but a median error of 53%, where 50% was allowed. That covers only the hosts Al, Fe, Ni, Cu, Ag, Ta and W. In a test with embedded-atom potentials, this cell bound a vacancy 3% more strongly in W and 0% more strongly in Fe than a cell over twice as wide. In 5 DFT repeats, a line at least half as long again changed the binding by 0.015 eV (3%) on average. In 11 random cases, a search twice as wide and from another seed changed none by over 0.03 eV (3%). On nine bindings in Al, Cu, Mo and W, eight of them in smaller cells, r²SCAN in VASP differed by 0.012 eV (2%) on average, and by at most 0.035 eV (9%). On 27 in Al, Nb and Ta it differed by 0.029 eV (4%) on average, and most for Fe, whose moments differed too: by 0.12 eV (14%) in Ta, and by 0.23 eV in Nb, where our DFT code found no binding. In 58 tests of r²SCAN, PBEsol and RPBE on small cells, these settings gave forces within 0.5% of those at 600 eV with the default cores.", "binding_energy_eV": {"PBEsol": 2.26, "r²SCAN": 2.28, "RPBE": 2.24}, "agreement": "All find attraction. They span 0.04 eV, or 2% of their mean size.", "by_place": {"about": "PBEsol's binding at each unlike place that it relaxed, on the relaxations' mesh, plus the finer meshes' change of the best place's binding. So the other rows can be 0.1 eV off.", "columns": ["x from the core's middle (Å)", "y", "the clean site's volume (% over the crystal's)", "nearest atoms", "binding (eV)"], "rows": [[0.8, 1.3, 24.5, "9 W at 2.64–3.27 Å", 2.26], [-1.0, 1.3, 22.4, "7 W at 2.65–3.10 Å", 2.09], [0.8, -1.2, -5.7, "11 W at 2.65–3.31 Å", 1.17], [16.0, -0.6, -0.1, "14 W at 2.78–3.18 Å", -0.02, "between the dislocations"]]}, "structures_in_PBEsol": {"about": "Of the main states. Atoms are given in Å from the guest, with z along the line, and at the core y normal to {011}. The crystal's nearest neighbours are 2.73 Å apart. A Löwdin charge depends on its basis, and suits only a comparison of the two places.", "clean_core": {"atoms_unlike_the_crystal's_by_common_neighbour_analysis_in_4.46_ang_of_line": {"other": 10}}, "at_the_core": {"ang_from_the_core's_middle": 1.5, "side": "away from the extra half-plane (stretched)", "clean_site's_Voronoi_volume_percent_over_the_crystal's": 24.5, "nearest_atoms": "9 W at 2.64–3.27 Å", "ang_off_its_site": 0.74, "host_atoms_that_moved_over_0.3_bonds": 0, "Lowdin_charge_e": -0.03, "moment_added_to_the_cell_muB": 0.0, "atoms": ["Sb 0.00 0.00 0.00", "W 0.04 -2.64 0.00", "W -1.96 1.96 0.00", "W 2.04 1.92 0.00", "W 0.09 1.84 -2.26", "W 0.09 1.84 2.26", "W -2.29 -0.12 -2.28", "W -2.29 -0.12 2.28", "W 2.38 -0.19 -2.23", "W 2.38 -0.19 2.24", "W -1.39 -2.58 -2.22", "W -1.39 -2.58 2.23", "W -2.80 -2.41 0.00", "W 1.41 -2.58 -2.25", "W 1.41 -2.58 2.26", "W 2.86 -2.45 0.00", "W -3.92 -0.06 0.00", "W 4.00 -0.12 0.00", "W 0.04 4.02 0.00"]}, "in_the_perfect_crystal": {"nearest_atoms": "14 W at 2.79–3.16 Å", "ang_off_its_site": 0.0, "host_atoms_that_moved_over_0.3_bonds": 0, "Lowdin_charge_e": 0.12, "moment_added_to_the_cell_muB": 0.0, "atoms": ["Sb 0.00 0.00 0.00", "W 1.61 0.00 -2.27", "W -1.61 0.00 2.27", "W -1.61 0.00 -2.27", "W 1.61 0.00 2.28", "W -1.61 -2.28 0.00", "W 1.61 2.28 0.00", "W 1.61 -2.28 0.00", "W -1.61 2.28 0.00", "W 0.00 2.24 -2.23", "W 0.00 -2.24 2.23", "W 0.00 -2.24 -2.23", "W 0.00 2.24 2.23", "W 3.16 0.00 0.00", "W -3.16 0.00 0.00"]}}, "run_times": ["PBEsol relaxation of the host alone in the dipole's cell, with a search for lower electronic states, in our DFT code (588 atoms): 131 s on one H200.", "a search of a defect's sites and shapes, with the learned potential PET-MAD, 2 runs (252 to 588 atoms): 73 to 188 s each on 16 vCPUs (AMD EPYC).", "PBEsol relaxation of the defect in the dipole's cell, with a search for lower electronic states, in our DFT code, 5 runs (588 atoms): 111 to 128 s each on one H100.", "PBEsol single point of the host alone in the dipole's cell, on a finer mesh, in our DFT code (588 atoms): 66 s on one H200.", "PBEsol single point of the defect in the dipole's cell, on a finer mesh, in our DFT code (588 atoms): 66 s on one H100.", "r²SCAN single point of the defect in the dipole's cell, with a search for lower electronic states, in our DFT code (588 atoms): 179 s on one H100.", "r²SCAN single point of the host alone in the dipole's cell, with a search for lower electronic states, in our DFT code (588 atoms): 182 s on one H200.", "RPBE single point of the defect in the dipole's cell, with a search for lower electronic states, in our DFT code (588 atoms): 97 s on one H100.", "RPBE single point of the host alone in the dipole's cell, with a search for lower electronic states, in our DFT code (588 atoms): 100 s on one H200.", "PBEsol relaxation of the host alone in the perfect supercell, with a search for lower electronic states, in our DFT code (252 atoms): 553 s on 16 vCPUs (AMD EPYC).", "PBEsol relaxation of the defect in the perfect supercell, with a search for lower electronic states, in our DFT code (252 atoms): 26 s on one H100.", "PBEsol single point of the host alone in the perfect supercell, on a finer mesh, in our DFT code (252 atoms): 38 s on one H200.", "PBEsol single point of the defect in the perfect supercell, on a finer mesh, in our DFT code (252 atoms): 28 s on one H100.", "r²SCAN single point of the defect in the perfect supercell, with a search for lower electronic states, in our DFT code (252 atoms): 37 s on one H100.", "r²SCAN single point of the host alone in the perfect supercell, with a search for lower electronic states, in our DFT code (252 atoms): 1,137 s on 16 vCPUs (AMD EPYC).", "RPBE single point of the defect in the perfect supercell, with a search for lower electronic states, in our DFT code (252 atoms): 22 s on one H100.", "RPBE single point of the host alone in the perfect supercell, with a search for lower electronic states, in our DFT code (252 atoms): 642 s on 16 vCPUs (AMD EPYC)."]}